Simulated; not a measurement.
{"property": "segregation of a dopant, solute or vacancy to a planar fault", "host": "TaSi2", "host_structure": "C40", "fault": "stacking fault on (0 0 0 1), with a shift of 1/6[2 -1 -1 0]", "guest": "Si on a site of Ta", "series": ["Guests on sites of Ta at the stacking fault on (0 0 0 1), with a shift of 1/6[2 -1 -1 0] in C40 TaSi2"], "definition": "A segregation energy is that of the cell with the guest at a site, less that with it at the reference, 12.1 Å from the fault's middle. A negative one means that the fault binds the guest.", "method": "r²SCAN, with plane waves and PAW, in a fixed periodic cell of 144 sites, in which the faults lie 26 Å apart and the guest 9.6 Å from its images. The learned potential PET-MAD, which knows no charge, relaxed 15 starts, with the guest or its neighbours pushed off each site. r²SCAN relaxed every atom, from each ideal site and from a form off it, keeping each start's symmetry. The plane waves faded out smoothly about a cutoff of 330 eV, with Gaussian smearing of 0.2 eV, and energies are taken to zero width. It was relaxed on 3×3×1 k-points, and its energy is on 8×8×2. The DFT code's search for lower electronic states ran on each final structure, on the coarser mesh, and included magnetic ones. PBEsol and RPBE repeated the main sites as single points on r²SCAN's structures, at 300 and 300 eV. The structures were scaled by 0.998 for PBEsol and 1.011 for RPBE, which brings the pure host to that functional's own volume. There is no spin–orbit coupling, and no vibration or temperature. Neighbours are listed out to 3.11 Å, or to 1.22 times the nearest one's distance if that is more.", "known_errors": "These segregation energies haven't been checked against measurements. Wider or longer cells, or denser k-meshes, moved the energies of ten substitutional solutes in nonmagnetic elemental metals by 0.005 eV (5%) on average, and at most by 0.02. Larger cells weren't tried in compounds. A search with three times the starts and no symmetry changed one of 13 cases drawn at random, none of them an interstitial, by over 0.01 eV. That was Ni in TiN, by 0.06, which can leave its site in several directions. A metal's expansion is an estimate, corrected by the finer mesh's stress and a guessed stiffness, and can differ by 0.05 Å from its relaxed structure's.", "doubts": ["Some of these results are doubtful; see the notes after them."], "segregation_energy_on_the_site_nearest_the_fault's_middle_eV": {"r2SCAN": -0.051, "PBEsol": -0.04, "RPBE": -0.041}, "agreement": "The methods agree on the sign. They span 0.011, or 25% of their mean size.", "sites": [{"height_ang": 1.11, "segregation_energy_eV": {"r2SCAN": -0.051, "PBEsol": -0.04, "RPBE": -0.041}, "r2SCAN": {"without_the_guest": {"neighbours_ang": "4 Si at 2.636, 4 Si at 2.745, 2 Si at 2.783", "bader_charge_e": 0.92}, "neighbours_ang": "1 Si at 2.351, 1 Si at 2.494, 1 Si at 2.635, 1 Si at 2.648, 1 Si at 2.673, 1 Si at 2.754, 1 Ta at 2.759, 1 Ta at 2.773, 1 Si at 2.774, 1 Si at 3.031", "move_off_the_site_ang": 0.77, "bader_charge_e": -0.18, "segregation_on_the_coarser_mesh_eV": -0.063}}, {"height_ang": -1.16, "segregation_energy_eV": {"r2SCAN": -0.03, "PBEsol": -0.058, "RPBE": -0.043}, "r2SCAN": {"without_the_guest": {"neighbours_ang": "2 Si at 2.582, 2 Si at 2.677, 2 Si at 2.698, 2 Si at 2.718, 2 Si at 2.861", "bader_charge_e": 0.93}, "neighbours_ang": "1 Si at 2.446, 1 Si at 2.469, 1 Si at 2.569, 1 Si at 2.587, 1 Si at 2.607, 1 Si at 2.663, 1 Ta at 2.773, 1 Si at 2.862, 1 Ta at 2.944, 1 Si at 2.988, 1 Si at 3.058", "move_off_the_site_ang": 0.65, "bader_charge_e": -0.11, "segregation_on_the_coarser_mesh_eV": -0.077}}, {"height_ang": -3.3, "segregation_energy_eV": {"r2SCAN": 0.135}, "r2SCAN": {"without_the_guest": {"neighbours_ang": "2 Si at 2.615, 2 Si at 2.623, 4 Si at 2.713, 2 Si at 2.849", "bader_charge_e": 0.95}, "neighbours_ang": "1 Si at 2.442, 1 Si at 2.455, 1 Si at 2.465, 1 Si at 2.552, 1 Si at 2.653, 1 Si at 2.677, 1 Ta at 2.715, 1 Si at 2.822, 1 Si at 2.858, 1 Ta at 2.944", "move_off_the_site_ang": 0.66, "bader_charge_e": -0.09, "segregation_on_the_coarser_mesh_eV": 0.126}}, {"height_ang": -12.06, "segregation_energy_eV": {"r2SCAN": -0.001}, "r2SCAN": {"without_the_guest": {"neighbours_ang": "4 Si at 2.604, 4 Si at 2.724, 2 Si at 2.825", "bader_charge_e": 0.94}, "neighbours_ang": "1 Si at 2.380, 2 Si at 2.502, 2 Si at 2.537, 2 Si at 2.777, 2 Ta at 2.788, 1 Si at 3.069, 1 Si at 3.074", "move_off_the_site_ang": 0.71, "bader_charge_e": -0.11, "segregation_on_the_coarser_mesh_eV": -0.005}}, {"height_ang": 12.11, "role": "the reference", "stands_at_eV": 0.0, "r2SCAN": {"without_the_guest": {"neighbours_ang": "4 Si at 2.604, 4 Si at 2.724, 2 Si at 2.825", "bader_charge_e": 0.94}, "neighbours_ang": "1 Si at 2.379, 2 Si at 2.502, 2 Si at 2.537, 2 Si at 2.779, 1 Ta at 2.784, 1 Ta at 2.789, 2 Si at 3.072", "move_off_the_site_ang": 0.72, "bader_charge_e": -0.11}}], "change_in_the_fault's_energy_for_each_percent_of_those_sites_mJ_per_m2": {"about": "It's an estimate for dilute guests spread at random, with no segregation. One part sums the energies on the 3 atomic planes of Ta nearest the fault, and is uncertain by about 0.1, from the reference alone. The other is from the fault's own stress, as each per cent changes the lattice by +0.008%, taken as alike along all axes.", "r2SCAN": 0.9, "its_parts": {"from_the_sites": 0.4, "from_the_lattice": 0.4}}, "relaxation_volume_at_the_reference_from_the_cell's_pressure_r2SCAN_ang3": 1.0, "clean_fault_r2SCAN": {"energy_mJ_per_m2": 368, "expansion_along_the_normal_ang": 0.12, "volume_for_each_site_ang3": 14.46}, "perfect_crystal_r2SCAN": {"space_group": "P6_222 (180)", "unstrained_cell_to_which_the_indices_refer": {"a_ang": 4.776, "b_ang": 4.776, "c_ang": 6.558, "alpha": 90.0, "beta": 90.0, "gamma": 120.0}, "bulk_modulus_at_fixed_shape_and_sites_GPa": 196}, "structures_r2SCAN": {"about": "The atoms are those nearest the guest, in Å from it, with z along the fault's normal.", "cell_ang": [[9.552, 0.0, 0.0], [-4.776, 8.273, 0.0], [-1.194, 2.068, 26.35]], "at_a_height_of_1.11_ang": ["Si 0.000 0.000 0.000", "Si 2.126 1.004 0.018", "Si -0.493 2.445 0.018", "Si 0.566 -1.295 -2.224", "Si 0.562 -1.287 2.244", "Si 1.883 -1.898 0.020", "Si -1.679 0.109 -2.180", "Ta 0.668 1.492 -2.222", "Ta 0.663 1.495 2.240", "Si -1.679 0.094 2.206", "Si -2.923 0.800 0.023", "Si -0.575 -3.311 0.021", "Si -2.886 -1.888 0.017", "Si 3.086 0.227 -2.250", "Si 3.099 0.201 2.274", "Ta -1.751 -2.621 -2.289", "Ta -1.739 -2.621 2.310", "Si -1.726 2.758 -2.225", "Si -1.741 2.803 2.252", "Ta 1.870 3.619 0.002", "Ta 4.278 -0.524 0.005", "Si -0.540 0.742 -4.408", "Si 0.658 -3.872 -2.219", "Si -0.605 0.855 4.427", "Si 0.679 -3.918 2.248", "Ta 3.022 -2.598 -2.267", "Ta 3.029 -2.603 2.289", "Ta -2.902 3.616 0.000", "Si 3.060 2.803 -2.216"], "at_the_reference": ["Si 0.000 0.000 0.000", "Si -2.060 1.190 0.002", "Si -0.515 -1.119 -2.177", "Si 0.710 1.003 2.180", "Si -1.793 -1.794 0.020", "Si 0.657 2.451 -0.014", "Si 1.761 0.255 -2.133", "Si 0.660 -1.651 2.138", "Ta -0.605 1.671 -2.144", "Ta -1.748 -0.310 2.151", "Si 0.584 -3.016 -0.017", "Si 2.904 1.004 0.025", "Si 3.022 -1.744 0.003", "Si -3.006 0.378 -2.204", "Si -1.831 2.414 2.209", "Ta 1.820 -2.455 -2.228", "Ta 3.035 -0.348 2.235", "Si 1.796 2.997 -2.195", "Si -1.699 -3.053 2.200", "Ta -4.194 -0.341 0.001", "Ta -1.801 3.804 0.005", "Si -0.581 -3.765 -2.196", "Si 2.971 2.387 2.202", "Ta -2.959 -2.433 -2.185", "Ta 0.627 3.779 2.192", "Si 0.672 1.041 -4.359", "Si -0.563 -1.103 4.361"]}, "notes_on_the_results": {"doubts": ["The guest lies 0.72 Å off its site at the reference, and not every direction was tried at each site. "]}, "run_times": ["r²SCAN relaxation of the perfect crystal, in the DFT code (9 atoms): 55 s on 8 vCPUs (AMD EPYC).", "a search of a boundary's structures on the learned potential PET-MAD (36 atoms): 29 s on 16 vCPUs (AMD EPYC).", "r²SCAN relaxation of a fault, with single points of it and of the perfect crystal, in the DFT code (36 atoms): 494 s on 16 vCPUs (AMD EPYC).", "a search of a guest's sites and forms on the learned potential PET-MAD (144 atoms): 84 s on 16 vCPUs (AMD EPYC).", "r²SCAN runs of the wide cell without a guest, in the DFT code, 2 runs (144 atoms): 395 to 1,024 s each on 16 vCPUs (Intel Xeon, Intel Xeon 6975P-C).", "r²SCAN relaxation and single point of a guest at one site, in the DFT code, 10 runs (144 atoms): 1,092 to 2,305 s each on 16 vCPUs (AMD EPYC, AMD EPYC 9755, Intel Xeon, Intel Xeon 6975P-C, Intel Xeon Platinum 8375C).", "PBEsol search for the perfect crystal's volume, in the DFT code (9 atoms): 19 s on 8 vCPUs (AMD EPYC).", "PBEsol single points on r²SCAN's structures, in the DFT code, 3 runs (144 atoms): 385 to 1,263 s each on 16 vCPUs (AMD EPYC, Intel Xeon).", "RPBE search for the perfect crystal's volume, in the DFT code (9 atoms): 19 s on 8 vCPUs (AMD EPYC).", "RPBE single points on r²SCAN's structures, in the DFT code, 3 runs (144 atoms): 571 to 638 s each on 16 vCPUs (AMD EPYC, Intel Xeon 6975P-C)."]}